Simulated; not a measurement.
{"series": "Paramagnetic pairs with O on a site of As in zinc-blende GaAs, at the charge -1", "what_changes": "its partner (a small v is a vacancy)", "about": "These values are gathered from the members' own records, and the series may have further members that aren't given here. A pair of members is compared in the methods that have both. The methods disagree on it if two put it in opposite orders, each by more than any stated margin, and it's otherwise too close to tell if one is within that margin. Signs are counted likewise. A percentage is null where the mean size is within the margin. Agreement between methods doesn't show that they're right.", "quantities": [{"quantity": "the principal hyperfine coupling of ⁷⁵As, for the shell and along the axis where it's largest in HSE06, in MHz", "methods_and_checks": ["These are calculated by DFT in VASP, in HSE06, a dielectric-dependent PBE0, r²SCAN and PBEsol, all at HSE06's static structure, with no spin–orbit coupling. Even in the hybrids, a small isotropic part can be off by tens of per cent or more for that reason, as each record's tests on radicals show. Each cell has one k-point. For the same spin density a coupling goes as 1/S. Against measured couplings, HSE06's median error in size was 7% for nuclei other than transition-metal guests' own, which passed our check, and 39% for those, which missed it: d³ and d⁵ ions were too small, and the d⁷ and d⁸ ions of Co, Ni and Cu too large."], "members": [{"member": "Be_Ga, S = 1/2", "note": "never the lowest charge. In PBEsol this coupling differs between the one k-point and a mesh by 14% of the larger.", "HSE06": 139.0, "DD-PBE0": 117.0, "r²SCAN": 140.0, "PBEsol": 93.9}, {"member": "Mg_Ga, S = 1/2", "note": "perhaps not the lowest state", "HSE06": 157.0, "DD-PBE0": 143.0, "r²SCAN": 161.0, "PBEsol": 128.0}, {"member": "Si_As, S = 1/2", "note": "never the lowest charge. In PBEsol this coupling differs between the one k-point and a mesh by 11% of the larger.", "HSE06": 134.0, "DD-PBE0": 119.0, "r²SCAN": 138.0, "PBEsol": 104.0}, {"member": "Si_Ga, S = 1/2", "note": "never the lowest charge", "HSE06": 321.0, "DD-PBE0": 295.0, "r²SCAN": 319.0}, {"member": "v_Ga, S = 1/2", "note": "its own record has a further note. The energy changes little in HSE06 as the spin is shared otherwise among its atoms, so a real centre may share it otherwise, or show an average.", "HSE06": 692.0, "DD-PBE0": 548.0, "r²SCAN": 616.0, "PBEsol": 462.0}]}, {"quantity": "the principal hyperfine coupling of ⁶⁹Ga, for the shell and along the axis where it's largest in HSE06, in MHz", "methods_and_checks": ["These are calculated by DFT in VASP, in HSE06, a dielectric-dependent PBE0, r²SCAN and PBEsol, all at HSE06's static structure, with no spin–orbit coupling. Even in the hybrids, a small isotropic part can be off by tens of per cent or more for that reason, as each record's tests on radicals show. Each cell has one k-point. For the same spin density a coupling goes as 1/S. Against measured couplings, HSE06's median error in size was 7% for nuclei other than transition-metal guests' own, which passed our check, and 39% for those, which missed it: d³ and d⁵ ions were too small, and the d⁷ and d⁸ ions of Co, Ni and Cu too large."], "members": [{"member": "Be_Ga, S = 1/2", "note": "never the lowest charge", "HSE06": 1998.0, "DD-PBE0": 1707.0, "r²SCAN": 1930.0, "PBEsol": 1436.0}, {"member": "Mg_Ga, S = 1/2", "note": "perhaps not the lowest state", "HSE06": 2040.0, "DD-PBE0": 1779.0, "r²SCAN": 1958.0, "PBEsol": 1528.0}, {"member": "Si_As, S = 1/2", "note": "never the lowest charge", "HSE06": 1977.0, "DD-PBE0": 1682.0, "r²SCAN": 1914.0, "PBEsol": 1410.0}, {"member": "Si_Ga, S = 1/2", "note": "never the lowest charge. In PBEsol this coupling differs between the one k-point and a mesh by 11% of the larger.", "HSE06": 2635.0, "DD-PBE0": 2372.0, "r²SCAN": 2501.0, "PBEsol": 1636.0}, {"member": "v_Ga, S = 1/2", "note": "its own record has a further note. The energy changes little in HSE06 as the spin is shared otherwise among its atoms, so a real centre may share it otherwise, or show an average.", "HSE06": 63.2, "DD-PBE0": 59.0, "r²SCAN": 63.6, "PBEsol": 56.6}], "agreement": {"margin": 1.0, "all methods": {"on_each_member's_sign": {"agree": 5, "disagree": 0}, "on_each_pair's_order": {"agree": 10, "disagree": 0}}, "DD-PBE0 against HSE06": {"on_each_member's_sign": {"agree": 5, "disagree": 0}, "on_each_pair's_order": {"agree": 10, "disagree": 0}, "mean_difference": -223.0, "mean_absolute_difference_as_percent_of_the_mean_size": 12.8, "mean_absolute_difference_in_changes_between_members_as_percent_of_their_mean_size": 11.7}, "r²SCAN against HSE06": {"on_each_member's_sign": {"agree": 5, "disagree": 0}, "on_each_pair's_order": {"agree": 10, "disagree": 0}, "mean_difference": -69.3, "mean_absolute_difference_as_percent_of_the_mean_size": 4.0, "mean_absolute_difference_in_changes_between_members_as_percent_of_their_mean_size": 5.5}, "PBEsol against HSE06": {"on_each_member's_sign": {"agree": 5, "disagree": 0}, "on_each_pair's_order": {"agree": 10, "disagree": 0}, "mean_difference": -529.0, "mean_absolute_difference_as_percent_of_the_mean_size": 30.4, "mean_absolute_difference_in_changes_between_members_as_percent_of_their_mean_size": 39.2}}}]}